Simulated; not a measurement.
{"material": "F-43m TiPtGe(100) on Pnnm RuAs₂(101)", "family": "junctions of semiconductors and insulators", "design": {"substrate": "RuAs2", "film": "TiPtGe", "fit": 1}, "method": "One abrupt interface between two stoichiometric slabs in vacuum, at 0 K, with the film strained to the substrate. Indices are on the axes of each space group's standard setting. Each crystal was relaxed beforehand in r²SCAN+rVV10 in VASP. The learned potential PET-MAD ranked its faces and endings, and with D3 chose the arrangement, and but for magnetic metals and some other magnets set the film's thinning and inner displacements and each slab's far face, which DFT holds as they are. r²SCAN+rVV10 in our DFT code (PAW, 480 eV, dipole correction) relaxed up to 6 Å on each side of the interface, and the same atoms of each slab alone, for up to three pairs of endings. The values are those of the pair with the highest work of separation less the cost of its two cuts, which is the potential's less what the bare slabs gain in DFT. Band edges are those of the unstrained bulk crystals in HSE06, plus any spin–orbit shift from r²SCAN in VASP, lined up by the atoms' potentials in each slab's middle, and followed to the interface along any field there.", "check_against_measurements": {"summary": "The valence offsets were compared with published measurements on 103 pairs, whatever face was measured, and the conduction offsets on 40, many of them derived from measured gaps. They were 0.91 and 0.93 eV off (root mean square). Half of the valence offsets were within 0.38 eV, but 19 missed by over 1 eV, and the worst by 3.9 eV. Sorted afterwards, those with a face that is said to be made neutral by a partly filled plane, or with a warning of a field, did no better than predicting no change, and those with a gap of over 6 eV were about 1.2 eV off. The work and the dipole are unchecked. About a fifth of the library was added after this comparison: most of its magnets, ordered alloys and semimetals, every crystal of over 24 atoms, and those with Pr, Nd or a noble gas.", "properties": {"valence offset": {"bar": "missed, with a mean error in a change of 0.92 eV, against a bar of 0.35 and 1.76 for predicting no change", "least_change_taken_as_resolved": "0.95 eV"}, "conduction offset": {"bar": "missed, with a mean error in a change of 0.70 eV, against a bar of 0.35 and 1.42 for predicting no change", "least_change_taken_as_resolved": "0.95 eV"}}}, "known_limit": "Our DFT code often warns that a k-mesh, which is shifted off Γ, lacks the crystal's symmetry. For 107 bulk crystals with that warning, the HSE06 gaps were within 0.1 eV of VASP's. Its effect on the slabs is untested.", "warnings": ["Nothing tests how far the two crystals would react in time, or whether this interface could be grown. Other faces, endings or oxygen contents can give very different values."], "caution": "Some of these results are doubtful; see the notes after them.", "substrate": {"formula": "RuAs2", "space_group": "Pnnm", "lattice_lengths_A": [5.427, 6.193, 2.992], "face": "(101)", "cells_in_the_ending": 1, "outer_planes_before_relaxing": "As₂, Ru₂ at 0.4 Å, As₂ at 0.9 Å, As₂ at 2.6 Å", "on_the_relaxed_bare_face": "each element's outermost atom lies at a depth of 0.0 Å for As and 0.4 Å for Ru", "hse06_gap_eV": 1.0, "r2scan_rvv10_gap_without_spin_orbit_coupling_eV": 0.62, "spin_orbit_coupling_included": true, "bare_ionisation_energy_eV": 5.31, "bare_electron_affinity_eV": 4.31}, "film": {"formula": "TiPtGe", "space_group": "F-43m", "lattice_lengths_A": [5.937, 5.937, 5.937], "face": "(100)", "cells_in_the_ending": 2, "outer_planes_before_relaxing": "Pt, Ti₂Ge₂ at 1.5 Å, Pt₂ at 3.0 Å", "on_the_relaxed_bare_face": "each element's outermost atom lies at a depth of 0.0 Å for Pt, 0.9 Å for Ge and 1.0 Å for Ti", "note": "The lattice lengths are the unstrained crystal's, and the bare levels the strained film's.", "hse06_gap_eV": 1.5, "r2scan_rvv10_gap_without_spin_orbit_coupling_eV": 1.1, "spin_orbit_coupling_included": true, "bare_ionisation_energy_eV": 5.0, "bare_electron_affinity_eV": 3.5}, "fit": "2 cells of TiPtGe(100) on 1 of RuAs₂(101), with [001] along [010], in 38.4 Å² and 102 atoms; the film is strained by +4.4% and +4.3% in the plane and −4.3% along its normal", "values": {"valence_offset_eV": -0.04, "conduction_offset_eV": 0.47, "work_of_separation_J_per_m2": 2.72, "shortest_distance_across_A": 2.51, "interface_dipole_eV": -0.35, "alignment": "between types I and II, as the two valence edges are nearly level"}, "standard_errors": {}, "definitions": {"valence_offset_eV": "The film's valence edge less the substrate's.", "conduction_offset_eV": "The film's conduction edge less the substrate's.", "work_of_separation_J_per_m2": "The energy to part the interface into two relaxed slabs, with the film still strained.", "shortest_distance_across_A": "The shortest distance between an atom of the substrate and one of the film.", "interface_dipole_eV": "How far joining raises the film's levels against the substrate's, from where a common vacuum level puts them."}, "search": ["the learned potential PET-MAD, with D3's dispersion, relaxed 32 placings, and has a work of separation of 3.02 J/m² for this one", "RuAs₂ ends, before relaxing and in one cell of its face, in As₂, Ru₂ at 0.4 Å, As₂ at 0.9 Å, As₂ at 2.6 Å", "TiPtGe(100) is made neutral by a partly filled outer plane, and ends, before relaxing and in 2 cells of its face, in Pt, Ti₂Ge₂ at 1.5 Å, Pt₂ at 3.0 Å"], "other_endings": [], "bonding": "shortest distance across 2.51 Å (Pt–As, the film's atom first); contacts within 1.17 times their covalent radii and 0.7 Å of both atoms' shortest: Pt–As 5.2 per nm² at 2.51–2.63 Å, Ti–Ru 5.2 per nm² at 2.63–2.65 Å, Ge–As 5.2 per nm² at 2.69–2.76 Å, Pt–Ru 5.2 per nm² at 2.80 Å, Ti–As 5.2 per nm² at 2.91–2.93 Å", "structure": {"cell_A": [[6.193, 0.0, 0.0], [0.0, 6.197, 0.0], [0.0, 0.0, 60.48]], "symbols": "As As Ru Ru As As As As Ru Ru As As As As Ru Ru As As As As Ru Ru As As As As Ru Ru As As As As Ru Ru As As As As Ru Ru As As As As Ru Ru As As As As Ru Ru As As Pt Ti Ge Ti Ge Pt Pt Ti Ge Ti Ge Pt Pt Ti Ge Ti Ge Pt Pt Ti Ge Ti Ge Pt Pt Ti Ge Ti Ge Pt Pt Ti Ge Ti Ge Pt Pt Ti Ge Ti Ge Pt Pt Ti Ge Ti Ge Pt", "substrate_atoms": 54, "positions_from_the_learned_potential_A": [[2.25, 4.58, 7.82], [0.85, 1.48, 7.83], [0.07, 5.45, 8.29], [3.03, 2.35, 8.3], [3.94, 0.09, 8.41], [5.35, 3.19, 8.41], [2.27, 3.12, 10.39], [0.83, 0.02, 10.39], [6.18, 3.92, 10.82], [3.11, 0.82, 10.81], [3.94, 4.77, 11.22], [5.35, 1.67, 11.22], [2.27, 1.66, 12.97], [0.83, 4.76, 12.97], [0.0, 2.47, 13.41], [3.1, 5.57, 13.41], [3.92, 3.28, 13.86], [5.37, 0.18, 13.86], [2.27, 0.21, 15.59], [0.83, 3.31, 15.59], [0.0, 1.02, 16.03], [3.1, 4.12, 16.03], [3.92, 1.83, 16.48], [5.37, 4.93, 16.48], [2.27, 4.97, 18.21], [0.83, 1.87, 18.21], [0.0, 5.78, 18.65], [3.1, 2.68, 18.65], [3.92, 0.39, 19.1], [5.37, 3.49, 19.1], [2.27, 3.52, 20.83], [0.83, 0.42, 20.83], [0.0, 4.33, 21.27], [3.1, 1.23, 21.27], [3.92, 5.14, 21.72], [5.37, 2.04, 21.72], [2.27, 2.08, 23.45], [0.83, 5.18, 23.45], [0.0, 2.89, 23.89], [3.1, 5.99, 23.89], [3.92, 3.7, 24.34], [5.37, 0.6, 24.34], [2.27, 0.63, 26.05], [0.83, 3.72, 26.07], [0.01, 1.44, 26.49], [3.1, 4.54, 26.5], [3.93, 2.25, 26.96], [5.36, 5.36, 26.95], [2.31, 5.37, 28.72], [0.87, 2.16, 28.74], [6.18, 6.15, 29.11], [3.14, 3.03, 29.12], [3.95, 0.8, 29.78], [5.39, 3.85, 29.48], [4.57, 1.43, 52.66], [0.03, 3.08, 51.63], [2.93, 3.06, 51.8], [2.91, 5.97, 51.63], [0.01, 5.99, 51.8], [4.57, 4.53, 50.27], [1.47, 1.43, 50.27], [6.12, 6.07, 48.89], [3.02, 6.08, 48.86], [3.01, 2.99, 48.89], [6.11, 2.97, 48.86], [4.56, 1.44, 47.47], [1.47, 4.53, 47.47], [6.11, 2.98, 46.05], [3.01, 2.98, 46.05], [3.01, 6.08, 46.05], [6.11, 6.08, 46.05], [4.56, 4.53, 44.63], [1.47, 1.44, 44.63], [6.11, 6.08, 43.21], [3.01, 6.08, 43.2], [3.01, 2.98, 43.21], [6.11, 2.98, 43.2], [4.56, 1.44, 41.79], [1.47, 4.53, 41.79], [6.11, 2.98, 40.37], [3.01, 2.98, 40.36], [3.01, 6.08, 40.37], [6.11, 6.08, 40.36], [4.56, 4.53, 38.95], [1.47, 1.44, 38.95], [6.11, 6.08, 37.52], [3.01, 6.08, 37.52], [3.01, 2.98, 37.52], [6.11, 2.98, 37.52], [4.56, 1.44, 36.1], [1.47, 4.53, 36.1], [6.11, 2.99, 34.73], [3.0, 2.96, 34.66], [3.02, 6.1, 34.71], [6.1, 6.07, 34.67], [4.53, 4.54, 33.29], [1.49, 1.38, 33.26], [5.9, 0.02, 31.72], [2.88, 5.91, 31.93], [3.18, 2.78, 31.69], [5.97, 2.84, 32.02], [1.33, 4.39, 30.82]], "relaxed_positions_A": [[2.25, 4.58, 7.82], [0.85, 1.48, 7.83], [0.07, 5.45, 8.29], [3.03, 2.35, 8.3], [3.94, 0.09, 8.41], [5.35, 3.19, 8.41], [2.27, 3.12, 10.39], [0.83, 0.02, 10.39], [6.18, 3.92, 10.82], [3.11, 0.82, 10.81], [3.94, 4.77, 11.22], [5.35, 1.67, 11.22], [2.27, 1.66, 12.97], [0.83, 4.76, 12.97], [0.0, 2.47, 13.41], [3.1, 5.57, 13.41], [3.92, 3.28, 13.86], [5.37, 0.18, 13.86], [2.27, 0.21, 15.59], [0.83, 3.31, 15.59], [0.0, 1.02, 16.03], [3.1, 4.12, 16.03], [3.92, 1.83, 16.48], [5.37, 4.93, 16.48], [2.27, 4.97, 18.21], [0.83, 1.87, 18.21], [0.0, 5.78, 18.65], [3.1, 2.68, 18.65], [3.92, 0.39, 19.1], [5.37, 3.49, 19.1], [2.27, 3.52, 20.83], [0.83, 0.42, 20.83], [0.0, 4.33, 21.27], [3.1, 1.23, 21.27], [3.92, 5.14, 21.72], [5.37, 2.04, 21.72], [2.27, 2.08, 23.45], [0.83, 5.18, 23.45], [0.0, 2.89, 23.89], [3.1, 5.99, 23.89], [3.92, 3.7, 24.34], [5.37, 0.6, 24.34], [2.27, 0.64, 26.05], [0.83, 3.71, 26.08], [0.0, 1.44, 26.5], [3.1, 4.55, 26.5], [3.92, 2.25, 26.95], [5.37, 5.35, 26.94], [2.31, 5.39, 28.68], [0.89, 2.13, 28.76], [6.17, 6.14, 29.12], [3.13, 3.04, 29.12], [3.95, 0.81, 29.75], [5.39, 3.82, 29.52], [4.52, 1.42, 52.7], [-0.02, 3.08, 51.67], [2.89, 3.06, 51.85], [2.86, 5.97, 51.68], [-0.03, 5.99, 51.84], [4.52, 4.53, 50.31], [1.42, 1.43, 50.31], [6.08, 6.07, 48.93], [2.98, 6.08, 48.91], [2.96, 2.99, 48.93], [6.07, 2.97, 48.91], [4.52, 1.43, 47.51], [1.42, 4.53, 47.51], [6.06, 2.98, 46.09], [2.97, 2.98, 46.09], [2.97, 6.08, 46.09], [6.06, 6.08, 46.09], [4.52, 4.53, 44.67], [1.42, 1.43, 44.67], [6.06, 6.08, 43.25], [2.97, 6.08, 43.25], [2.97, 2.98, 43.25], [6.06, 2.98, 43.25], [4.52, 1.43, 41.83], [1.42, 4.53, 41.83], [6.06, 2.98, 40.41], [2.97, 2.98, 40.41], [2.97, 6.08, 40.41], [6.06, 6.08, 40.41], [4.52, 4.53, 38.99], [1.42, 1.43, 38.99], [6.06, 6.08, 37.57], [2.97, 6.08, 37.57], [2.97, 2.98, 37.57], [6.06, 2.98, 37.57], [4.52, 1.43, 36.15], [1.42, 4.53, 36.15], [6.07, 2.98, 34.76], [2.96, 2.97, 34.7], [2.97, 6.09, 34.76], [6.06, 6.08, 34.71], [4.5, 4.55, 33.34], [1.44, 1.38, 33.29], [5.93, 0.01, 31.76], [2.89, 5.94, 31.99], [3.16, 2.78, 31.74], [6.03, 2.96, 32.06], [1.4, 4.44, 30.82]], "largest_force_eV_per_A": 0.047}, "notes_on_the_results": {"warnings": ["Alone, the slab of RuAs₂ has states deep in its gap, as a face that isn't fully reconstructed does. Its bare levels, the dipole and the work may therefore be far from a real surface's, and so may the line-up where the crystals hardly bond.", "In the slab of TiPtGe, the elements' potentials have shifted from the bulk's by amounts that differ by 0.26 eV, and their mean places its edges.", "Alone, the slab of TiPtGe has states deep in its gap, as a face that isn't fully reconstructed does. Its bare levels, the dipole and the work may therefore be far from a real surface's, and so may the line-up where the crystals hardly bond.", "The joined cell has next to no gap in r²SCAN, so the offsets depend on how the states there are filled."]}, "run_times": ["structure search with the learned potential PET-MAD and D3 (102 atoms): 159 s on 16 vCPUs (AMD EPYC).", "r²SCAN+rVV10 potentials and edges of a bulk crystal in our DFT code, 2 runs (3 to 6 atoms): 5 to 9 s each on 16 vCPUs (AMD EPYC).", "HSE06 band edges of a bulk crystal in our DFT code, 2 runs (3 to 6 atoms): 8 s each on 16 vCPUs (AMD EPYC).", "r²SCAN+rVV10 relaxation of a slab in our DFT code, 3 runs (48 to 102 atoms): 124 to 616 s each on 16 vCPUs (AMD EPYC, Intel Xeon).", "r²SCAN+rVV10 single point of a slab in our DFT code, 3 runs (48 to 102 atoms): 53 to 290 s each on 16 vCPUs (Intel Xeon)."]}